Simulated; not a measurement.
{"series": "Diffusion of C as an interstitial along grain boundaries of CoSi (B20)", "what_changes": "the boundary", "about": "These values are gathered from the members' own records, and the series may have further members that aren't given here. A pair of members is compared in the methods that have both. The methods disagree on it if two put it in opposite orders, each by more than any stated margin, and it's otherwise too close to tell if one is within that margin. Signs are counted likewise. A percentage is null where the mean size is within the margin. Agreement between methods doesn't show that they're right.", "quantities": [{"quantity": "migration barrier in the easiest direction, in eV", "methods_and_checks": ["Each migration barrier counts from the lowest state in its own cell, so a boundary that binds the mover can have a higher one than the crystal and still carry more. A migration barrier leaves out the cost of forming the defect. Antisites weren't sought beside a guest, while one of the host's own defects stands for any small group that was found with that atom less or more. Too few measurements could be compared to pass or fail our migration barriers in conducting compounds. The mean error of r²SCAN was 1.56 eV for 3 loosely measured activation energies of guests in films of TiN (205% of their size, with all of ours too high). Such measurements disagree widely, and a film may have open gaps between its grains."], "members": [{"member": "(110) twin boundary"}, {"member": "Σ5 (210) twin boundary"}, {"member": "Σ3 (112) twin boundary"}, {"member": "Σ3 (111) twin boundary"}]}, {"quantity": "segregation energy of the lowest state, in eV (negative where it's bound)", "methods_and_checks": ["Each migration barrier counts from the lowest state in its own cell, so a boundary that binds the mover can have a higher one than the crystal and still carry more. A migration barrier leaves out the cost of forming the defect. Antisites weren't sought beside a guest, while one of the host's own defects stands for any small group that was found with that atom less or more. Too few measurements could be compared to pass or fail our migration barriers in conducting compounds. The mean error of r²SCAN was 1.56 eV for 3 loosely measured activation energies of guests in films of TiN (205% of their size, with all of ours too high). Such measurements disagree widely, and a film may have open gaps between its grains."], "members": [{"member": "(110) twin boundary"}, {"member": "Σ5 (210) twin boundary"}, {"member": "Σ3 (112) twin boundary"}, {"member": "Σ3 (111) twin boundary"}]}, {"quantity": "migration barrier in the easiest direction less the perfect crystal's, in eV", "methods_and_checks": ["Each migration barrier counts from the lowest state in its own cell, so a boundary that binds the mover can have a higher one than the crystal and still carry more. A migration barrier leaves out the cost of forming the defect. Antisites weren't sought beside a guest, while one of the host's own defects stands for any small group that was found with that atom less or more. Too few measurements could be compared to pass or fail our migration barriers in conducting compounds. The mean error of r²SCAN was 1.56 eV for 3 loosely measured activation energies of guests in films of TiN (205% of their size, with all of ours too high). Such measurements disagree widely, and a film may have open gaps between its grains."], "members": [{"member": "(110) twin boundary"}, {"member": "Σ5 (210) twin boundary"}, {"member": "Σ3 (112) twin boundary"}, {"member": "Σ3 (111) twin boundary"}]}, {"quantity": "activation energy of that mover's dilute flux in the easiest direction less the perfect crystal's, in eV (with the segregation energy counted)", "methods_and_checks": ["Each migration barrier counts from the lowest state in its own cell, so a boundary that binds the mover can have a higher one than the crystal and still carry more. A migration barrier leaves out the cost of forming the defect. Antisites weren't sought beside a guest, while one of the host's own defects stands for any small group that was found with that atom less or more. Too few measurements could be compared to pass or fail our migration barriers in conducting compounds. The mean error of r²SCAN was 1.56 eV for 3 loosely measured activation energies of guests in films of TiN (205% of their size, with all of ours too high). Such measurements disagree widely, and a film may have open gaps between its grains."], "members": [{"member": "(110) twin boundary"}, {"member": "Σ5 (210) twin boundary"}, {"member": "Σ3 (112) twin boundary"}, {"member": "Σ3 (111) twin boundary"}]}]}